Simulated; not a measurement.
{"series": "The size of Mg on a site of Ge in crystals with a gap, at the charge -1", "what_changes": "the host", "about": "These values are gathered from the members' own records, and the series may have further members that aren't given here. A pair of members is compared in the methods that have both. The methods disagree on it if two put it in opposite orders, each by more than any stated margin, and it's otherwise too close to tell if one is within that margin. Signs are counted likewise. A percentage is null where the mean size is within the margin. Agreement between methods doesn't show that they're right.", "quantities": [{"quantity": "the relaxation volume with the Fermi level tied to the valence band's edge, in Å³", "methods_and_checks": ["Plane-wave PAW DFT, from supercells' stresses, with each method on its own lattice. Against measurements, and as a share of their mean size, HSE06 missed the volumes of 12 dopants in Si, Ge, GaAs and diamond by 20% on average, the pressure shifts of 16 levels in Si, Ge, GaAs and InP by 19%, and the traceless dipoles of 6 defects in Si and diamond by 26%, with every clear sign right. Most of those levels' shifts are largely the band's own. No other host was checked, and so no oxide or nitride."], "members": [{"member": "germanium", "note": "This volume may depend on the supercell."}, {"member": "quartz-type GeO2", "HSE06": 10.7, "DD-r²SCAN": 9.6, "r²SCAN": 7.0}]}]}